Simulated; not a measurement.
{"formula": "LiEuB3S6", "space_group": "Cc", "property": "orbital make-up of the electronic states", "method": {"name": "r²SCAN, with Löwdin's projections of the states", "program": "our DFT code", "known_error": "In our tests on 61 crystals, our DFT code and VASP agreed within 0.05 eV on a centre and 1 point on a share nine times in ten, but another choice of orbitals often changes a share by 10 to 60% of itself, and typically moves a centre by 0.1 eV, or by 0.3 for an early metal's d and 0.7 for a metal's p."}, "notes": ["Our DFT code projects the states on free atoms' orbitals, made orthogonal by Löwdin's method, and our own script averages over energy, so counts and shares are approximate.", "A shell's centre is the mean energy of the middle 80% of its filled states, over all its element's atoms, and its marks are the means around their 10% and 90% points. Its count includes its share of the bonds, so a formally empty shell has one too.", "Energies are from the valence-band top, and states are counted down to −12 eV, or −17 for Eu 5d, B 2p and S 3p. A shell may have gaps between its marks, so its centre is a mean and needn't be a level. Weight in a distant band can pull a mark far out, and the centre too.", "The shares of the highest filled and the lowest empty state are means over any states that are degenerate with them. Those within 0.3 eV can differ, since a flatter band nearby can outweigh that state.", "The rest of the states lies in shells that aren't named, such as most elements' outer s, or in no orbital, as between the atoms. Most metals' empty p shells aren't projected on, so their neighbours' counts and shares take in part of that weight.", "The d shell of Eu is wide enough to take in part of the neighbours' states, so its weight in the filled states can be too high.", "These states are calculated without spin–orbit coupling, which would split Eu 4f.", "The remaining notes are on the crystal's structure and ground state.", "r²SCAN can make the volume of a compound of divalent Eu 5% too small.", "r²SCAN puts europium's filled 4f states too high, so the real gap may be much wider than r²SCAN's.", "r²SCAN can choose the wrong magnetic order, or give one to a crystal that really has none."], "caution": "The crystal's structure or ground state is in some doubt; see the notes after the results.", "structure": {"cell": {"a": 14.939, "b": 8.684, "c": 7.826, "beta": 116.69}, "sites": [["Li", "4a", 0, 0.1089, 0], ["Eu", "4a", 0.1634, 0.3812, 0.4642], ["B", "4a", 0.2013, 0.0385, 0.8931], ["B", "4a", 0.3257, 0.3228, 0.906], ["B", "4a", 0.4241, 0.0099, 0.0001], ["S", "4a", 0.0322, 0.3958, 0.0433], ["S", "4a", 0.0883, 0.0524, 0.3598], ["S", "4a", 0.203, 0.247, 0.8601], ["S", "4a", 0.3079, 0.0886, 0.4542], ["S", "4a", 0.3216, 0.4794, 0.3413], ["S", "4a", 0.4425, 0.2165, 1.001]], "relaxed_in": "r²SCAN", "starting_structure": "a guess, made by putting other elements into another crystal's structure, and relaxing or resizing it with learned potentials"}, "values": {"filled_shells": {"Eu 5d": {"electrons_per_atom": 1.2, "centre_eV": null, "lower_mark_eV": null, "upper_mark_eV": -2.8}, "Eu 4f": {"electrons_per_atom": 6.9, "centre_eV": -0.07, "lower_mark_eV": -0.1, "upper_mark_eV": 0.0}, "B 2p": {"electrons_per_atom": 2.3, "centre_eV": null, "lower_mark_eV": null, "upper_mark_eV": -4.2}, "S 3p": {"electrons_per_atom": 4.4, "centre_eV": -4.57, "lower_mark_eV": -8.2, "upper_mark_eV": -2.8}}, "shares_within_0.3_eV_of_the_valence_band_top_percent": {"Eu 4f": 98, "S 3p": 1, "B 2p": 1}, "shares_within_0.3_eV_of_the_conduction_band_bottom_percent": {"B 2p": 57, "S 3p": 22, "Eu 5d": 9, "Eu 4f": 2, "the rest": 11}, "shares_of_the_highest_filled_state_percent": {"Eu 4f": 98, "S 3p": 1, "the rest": 1}, "shares_of_the_lowest_empty_state_percent": {"B 2p": 51, "S 3p": 19, "Eu 5d": 15, "Eu 4f": 4, "the rest": 11}, "other_spins_edge_below_the_valence_band_top_eV": 2.41, "other_spins_edge_above_the_conduction_band_bottom_eV": 0.09, "top_and_bottom_have_opposite_spins": false}, "ground_state": {"method": "r²SCAN", "program": "our DFT code", "energy_above_hull_meV_per_atom": 0, "magnetic_order": "ferromagnetic", "kind_of_order_is_decided_in_this_method": false}, "notes_on_the_results": {"notes": ["Part of Eu 5d lies far down, among the s bands, which pull its lower mark down to −14.7 eV, and can pull its centre too, which comes out at −5.64 eV, so neither is given as a value.", "Part of B 2p lies far down, among the s bands, which pull its lower mark down to −15.1 eV, and can pull its centre too, which comes out at −8.08 eV, so neither is given as a value.", "The remaining notes are on the crystal's structure and ground state.", "The magnetic order is undecided, since the lowest states are too close to rank with confidence."]}, "run_times": {"this_property": ["Our DFT code, r²SCAN single point with density of states (22 atoms, 80 k-points, 8×8×8 k-mesh for the density of states, spin-polarised): 7.6 min on 16 vCPUs (Intel Xeon)."]}}